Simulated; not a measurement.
{"film": "amorphous InGaZnO₄", "defect": "an oxygen vacancy", "series": "Oxygen vacancies in amorphous InGaZnO₄, from site to site", "method": "Plane-wave PAW DFT in our DFT code, at the one k-point (¼, ¼, ¼) and at the film's own fixed lattice. r²SCAN found the structures, with the middle of a smooth cutoff at 330 eV in the searches and then at 540 eV. HSE06, DD-PBE0 and HISS are single points at those structures, at 510 eV. DD-PBE0 has 1/ε∞ = 0.276 of exact exchange, by the film's calculated ε∞, and HISS is a double range-separated hybrid. An even number of electrons was relaxed without spin, and then tested for a lower magnetic state in r²SCAN, but in the hybrids only at saddles with a narrow gap. \"HSE06, relaxed\" is no single point, but has each structure converged again in HSE06. At each charge DFT relaxed starting structures about the site, and for a full shell that stayed there a learned potential proposed more. The lowest form at the site was taken, which needn't be the lowest in the cell. Where hops were searched, it then settled, step by step, into any lower minimum that it reaches with its electrons kept, either over less than 0.2 eV or, if that minimum is no hop away, by a way no higher than its lowest hop. Values are for the settled form unless they say otherwise. A vacancy lies at that O site of the perfect film which is left over when all O are matched to those by the least movement, so it can move while trapped electrons stay on some of the same metals. An ionised one often settles at another site, and its main level then includes that move. Annealing, which wasn't done, would let an ionised one find lower sites and the glass close up further about it, and so raise its levels. A hop moves an O or H by over 1.5 Å to another site, or changes what an H is bonded to. It keeps any trapped electrons at every minimum and saddle on its way, and in r²SCAN has a barrier back of at least 0.15 eV. Its barrier is r²SCAN's highest saddle over the start, with no zero-point energy or correction for images. Where it has several, those within 0.1 eV of that one were tested too, and some lower ones, as where its prefactor is large. Its rate adds the waiting time over any of them that lengthens the wait by a quarter or more in some method. An untested one may still be the slowest. A rate is along that one way, and counts no time in any minimum but the start. A hop's end may fall further. A single hop may be undone, so these aren't the activation energies of diffusion. Climbing-image nudged elastic bands (NEBs) ran towards the likeliest neighbouring minima. A saddle was sought at each hump, and any that converged was relaxed down both sides, until saddles, or NEBs with no hump, joined the two ends, or a few rounds had run. The lowest hops found are given, with each sort of end in turn. Rates are from harmonic transition-state theory with quantum modes and no thermal expansion, times Skodje and Truhlar's tunnelling factor for a parabolic barrier. A prefactor is one saddle's rate divided by exp(−barrier/kT), so it includes the zero-point energy, which the barrier leaves out. Every method's rate has r²SCAN's prefactor, in which any other mode within 15 cm⁻¹ of zero counts as 15. The modes are the whole cell's, at the lower cutoff. Structures and charges are r²SCAN's. In, Ga and Zn count as bonded to O within 2.65, 2.35 and 2.5 Å, and to H within 2.45, 2.2 and 2.25. A bond to O is broken or made if it passes that by 0.15 Å on both sides. Coordinates are in Å from the O, the vacant site, the H or the middle of two H.", "film's_making": "The film is modelled by 8 cubic, periodic and stoichiometric cells of 168 atoms, with no surface and no hydrogen of their own. A learned potential cooled each from a melt, at 10 K/ps from 1,900 to 700 K, at no pressure. r²SCAN relaxed the cells to zero pressure, though a cube keeps a shear stress of about 1 GPa, and aged them: it put a vacancy (neutral, and +2) or a proton at each O, or a hydride beside each metal atom, relaxed, undid that and relaxed again, and kept any form that was over 0.04 eV lower with no O–O or metal–metal bond. A wider search can still find lower ones. A sputtered or ALD film isn't made so, and its structure may differ.", "known_errors": "At 34 sites r²SCAN's search was repeated with twice the effort and another seed. Of their 50 lowest barriers, 37 stayed within 0.05 eV. The rest moved by a median of 24%, and three several-fold, mostly as the defect began in another form. At the full cutoff and with opposite finite differences, 12 hops' r²SCAN prefactors moved by 0.08 of a decade (root mean square; 20%), but the harmonic approximation itself wasn't tested. Converged again in cells eight times as large, in r²SCAN at the lower cutoff, 61 barriers moved by 0.10 eV (root mean square; 12% of their mean), and most where the defect rearranges the film widely. Nine more had saddles whose filled level lay over r²SCAN's conduction edge or within 0.3 eV of it, and at least four of those ionised. Even with their electrons kept at the defect, the nine fell by 25% on average (17% in HSE06 at those structures), and two by over 75%. At the same structures, 31 r²SCAN barriers differed in VASP by 0.05 eV (root mean square; 6%). Against the RPA at the same structures, 36 barriers of defects with H were on average 12% lower in r²SCAN, and 7 to 8% in HSE06 and DD-PBE0, while HISS's scattered by 12%. For 24 of bare vacancies, the root mean square difference was 5% in HSE06 and DD-PBE0, 10% in r²SCAN and 14% in HISS. ", "lab_check": "We found no measured barrier or rate that is known to be this defect's, so these values are unchecked. Models of films' anneals and transistors' drift that were built on like calculations have missed their tests against measurements.", "cell": {"atoms": "In24 Ga24 Zn24 O96", "side_Å": 12.92, "film's_density_g/cm³": 5.84}, "site": "cell 8, site 93 (In3Ga), an O that was chosen at random, apart from its cell's others", "charges": [{"charge": "+2", "start": {"vacant_O_site_in_the_perfect_film,_which_isn't_the_chosen_one": {"its_metals_(and_how_many_O_each_has)": "Zn at 1.96 Å (4 O), In at 2.10 Å (6 O), In at 2.11 Å (6 O), Zn at 2.25 Å (5 O)", "Bader_charge_e": -1.26, "electron's_potential_energy_over_the_mean_at_O_eV": 0.51}}, "search": "21 relaxations at neighbouring places, 58 NEBs and 74 saddles, after pooling with another search in this cell", "hops": [{"hop": "the vacancy moves", "saddles_on_the_way": 7, "at_the_highest": "a rearrangement on the way", "film's_change": {"furthest_move": "O by 1.56 Å", "move_over_0.5_Å": "9 O, 3 Ga, 3 In and 1 Zn", "bonds_broken": "7 In–O, 4 Ga–O and 2 Zn–O", "bonds_made": "6 In–O, 3 Ga–O and 2 Zn–O"}, "saddle": {"its_unstable_mode_moves_most": "Ga", "moving_O's_metals": "Ga at 1.84 Å (4 O), In at 2.06 Å (5 O)", "atoms_within_3.5_Å_of_the_moving_O_xyz": "O 0.00 0.00 0.00; Ga -0.95 -0.38 1.52; In -0.66 1.19 -1.54; Ga 2.05 -0.08 -1.33; O 1.22 1.08 -2.48; O 1.48 -1.75 -1.93; O -1.65 -2.10 1.57; O 3.08 0.51 -0.01; O -0.20 0.03 3.14; O -2.72 0.97 -1.36; O -2.69 0.43 1.68; O -1.01 -0.53 -3.05; Ga -0.34 -2.21 -2.43; O 1.08 -2.88 1.26; O 0.59 2.64 2.02; Ga 1.22 1.22 2.99", "imaginary_wavenumber_cm⁻¹": 110}, "end": {"metals_about_the_emptied_site": "In2Ga2"}, "end_over_the_start_eV": {"r²SCAN": 0.25, "HSE06": 0.19, "DD-PBE0": 0.17, "HISS": 0.0, "HSE06, relaxed": 0.17}, "barrier_eV": {"r²SCAN": 0.57, "HSE06": 0.58, "DD-PBE0": 0.59, "HISS": 0.58, "HSE06, relaxed": 0.58}, "barrier's_range_across_methods": {"eV": 0.02, "percent_of_their_mean": 4}, "zero-point_change_eV": 0.0, "other_saddles_that_slow_it": [{"over_r²SCAN's_highest_eV": {"r²SCAN": -0.04, "HSE06": -0.02, "DD-PBE0": -0.01, "HISS": 0.05}, "imaginary_wavenumber_cm⁻¹": 113, "zero-point_change_eV": -0.02, "prefactor_THz": {"100 °C": 1.9, "250 °C": 1.8, "400 °C": 1.8}}, {"over_r²SCAN's_highest_eV": {"r²SCAN": -0.09, "HSE06": -0.09, "DD-PBE0": -0.09, "HISS": -0.06}, "imaginary_wavenumber_cm⁻¹": 83, "zero-point_change_eV": -0.01, "prefactor_THz": {"100 °C": 2.8, "250 °C": 2.8, "400 °C": 2.9}}], "rates": {"100 °C": {"prefactor_THz": 2.2, "log10_of_the_rate_per_second": {"r²SCAN": 4.5, "HSE06": 4.2, "DD-PBE0": 4.0, "HISS": 3.7, "HSE06, relaxed": 4.2}, "range_in_decades": 0.9}, "250 °C": {"prefactor_THz": 2.3, "log10_of_the_rate_per_second": {"r²SCAN": 6.7, "HSE06": 6.5, "DD-PBE0": 6.3, "HISS": 6.1, "HSE06, relaxed": 6.4}, "range_in_decades": 0.6}, "400 °C": {"prefactor_THz": 2.4, "log10_of_the_rate_per_second": {"r²SCAN": 7.9, "HSE06": 7.7, "DD-PBE0": 7.6, "HISS": 7.4, "HSE06, relaxed": 7.7}, "range_in_decades": 0.5}}, "notes": ["Its rates count the other saddles given too, while the barrier and the prefactor beside them are those of r²SCAN's highest alone. A height over it is from single points at both saddles, as the search left them, with spin tested only at a narrow gap. Relaxed HSE06 takes HSE06's."]}, {"hop": "the vacancy moves", "saddles_on_the_way": 3, "at_the_highest": "a rearrangement on the way", "film's_change": {"furthest_move": "O by 1.78 Å", "move_over_0.5_Å": "6 O, 3 Ga, 2 Zn and 1 In", "bonds_broken": "1 In–O, 2 Ga–O and 2 Zn–O", "bonds_made": "2 In–O, 4 Ga–O and 1 Zn–O"}, "saddle": {"its_unstable_mode_moves_most": "O", "moving_O's_metals": "Zn at 1.80 Å (3 O), Zn at 1.90 Å (4 O), Zn at 1.91 Å (4 O)", "atoms_within_3.5_Å_of_the_moving_O_xyz": "O 0.00 0.00 0.00; Zn -1.54 -0.64 0.68; Zn 1.68 0.12 0.88; Zn 0.32 0.37 -1.85; O 0.72 2.25 -1.46; O -1.13 -0.77 -2.56; O 1.28 1.90 1.82; Ga 0.61 2.90 0.29; O 1.61 -1.43 2.06; O 3.08 0.52 -0.48; O 1.70 -0.72 -2.75; O -1.81 -1.69 2.22; Ga -1.24 -2.55 -2.02; O -3.44 -0.53 0.29", "imaginary_wavenumber_cm⁻¹": 62}, "end": {"metals_about_the_emptied_site": "InGaZn2"}, "end_over_the_start_eV": {"r²SCAN": 0.69, "HSE06": 0.73, "DD-PBE0": 0.74, "HISS": 0.78, "HSE06, relaxed": 0.73}, "barrier_eV": {"r²SCAN": 0.89, "HSE06": 0.88, "DD-PBE0": 0.87, "HISS": 0.79, "HSE06, relaxed": 0.88}, "barrier's_range_across_methods": {"eV": 0.1, "percent_of_their_mean": 12}, "zero-point_change_eV": 0.02, "other_saddles_that_slow_it": [{"over_r²SCAN's_highest_eV": {"r²SCAN": -0.03, "HSE06": 0.04, "DD-PBE0": 0.06, "HISS": 0.17}, "imaginary_wavenumber_cm⁻¹": 60, "zero-point_change_eV": -0.04, "prefactor_THz": {"100 °C": 140.0, "250 °C": 130.0, "400 °C": 130.0}}], "rates": {"100 °C": {"prefactor_THz": 8.3, "log10_of_the_rate_per_second": {"r²SCAN": 0.8, "HSE06": 1.0, "DD-PBE0": 1.1, "HISS": 1.1, "HSE06, relaxed": 1.0}, "range_in_decades": 0.3}, "250 °C": {"prefactor_THz": 9.9, "log10_of_the_rate_per_second": {"r²SCAN": 4.4, "HSE06": 4.5, "DD-PBE0": 4.5, "HISS": 4.7, "HSE06, relaxed": 4.5}, "range_in_decades": 0.4}, "400 °C": {"prefactor_THz": 11.0, "log10_of_the_rate_per_second": {"r²SCAN": 6.3, "HSE06": 6.4, "DD-PBE0": 6.5, "HISS": 6.7, "HSE06, relaxed": 6.4}, "range_in_decades": 0.4}}, "notes": ["Its rates count the other saddle given too, while the barrier and the prefactor beside them are those of r²SCAN's highest alone. A height over it is from single points at both saddles, as the search left them, with spin tested only at a narrow gap. Relaxed HSE06 takes HSE06's."]}, {"hop": "the vacancy moves", "saddles_on_the_way": 7, "film's_change": {"furthest_move": "O by 2.09 Å", "move_over_0.5_Å": "4 O, 1 Ga, 3 In and 1 Zn", "bonds_broken": "3 In–O, 4 Ga–O and 1 Zn–O", "bonds_made": "1 In–O, 2 Ga–O and 2 Zn–O"}, "saddle": {"its_unstable_mode_moves_most": "O", "moving_O's_metals": "In at 2.02 Å (5 O), In at 2.05 Å (5 O)", "atoms_within_3.5_Å_of_the_moving_O_xyz": "O 0.00 0.00 0.00; In -0.54 0.76 -1.80; In 1.62 -1.19 -0.38; Ga -2.54 -0.83 0.70; O -0.77 2.67 -0.18; O -1.55 -2.36 0.57; Ga 0.99 2.77 0.43; O -2.48 0.13 -1.64; Zn -0.01 -2.48 1.80; O 1.23 1.92 2.05; O 2.98 0.29 -0.70; O 0.87 -2.32 -2.02; In -0.14 0.83 3.16; O -3.03 0.96 0.80; O 0.73 -1.00 3.11", "imaginary_wavenumber_cm⁻¹": 55}, "end": {"metals_about_the_emptied_site": "In2GaZn"}, "end_over_the_start_eV": {"r²SCAN": 0.82, "HSE06": 0.68, "DD-PBE0": 0.64, "HISS": 0.41, "HSE06, relaxed": 0.68}, "barrier_eV": {"r²SCAN": 1.11, "HSE06": 1.03, "DD-PBE0": 1.02, "HISS": 0.91}, "barrier's_range_across_methods": {"eV": 0.2, "percent_of_their_mean": 20}, "zero-point_change_eV": 0.04, "other_saddles_that_slow_it": [{"over_r²SCAN's_highest_eV": {"r²SCAN": -0.06, "HSE06": 0.01, "DD-PBE0": 0.03, "HISS": 0.11}, "imaginary_wavenumber_cm⁻¹": 96, "zero-point_change_eV": 0.0, "prefactor_THz": {"100 °C": 2.5, "250 °C": 2.7, "400 °C": 2.8}}, {"over_r²SCAN's_highest_eV": {"r²SCAN": -0.11, "HSE06": -0.02, "DD-PBE0": 0.0, "HISS": 0.08}, "imaginary_wavenumber_cm⁻¹": 60, "zero-point_change_eV": 0.0, "prefactor_THz": {"100 °C": 1.3, "250 °C": 1.4, "400 °C": 1.5}}], "rates": {"100 °C": {"prefactor_THz": 1.1, "log10_of_the_rate_per_second": {"r²SCAN": -3.0, "HSE06": -2.2, "DD-PBE0": -2.2, "HISS": -1.6}, "range_in_decades": 1.4}, "250 °C": {"prefactor_THz": 1.4, "log10_of_the_rate_per_second": {"r²SCAN": 1.4, "HSE06": 1.8, "DD-PBE0": 1.8, "HISS": 2.3}, "range_in_decades": 1.0}, "400 °C": {"prefactor_THz": 1.5, "log10_of_the_rate_per_second": {"r²SCAN": 3.8, "HSE06": 4.1, "DD-PBE0": 4.1, "HISS": 4.5}, "range_in_decades": 0.7}}, "notes": ["At the saddle, a run in relaxed HSE06 failed.", "Its rates count the other saddles given too, while the barrier and the prefactor beside them are those of r²SCAN's highest alone. A height over it is from single points at both saddles, as the search left them, with spin tested only at a narrow gap."]}]}, {"charge": "0", "start": {"vacant_O_site_in_the_perfect_film": {"its_metals_(and_how_many_O_each_has)": "In at 2.07 Å (5 O), In at 2.15 Å (6 O), In at 2.27 Å (6 O), Ga at 2.27 Å (5 O)", "Bader_charge_e": -1.29, "electron's_potential_energy_over_the_mean_at_O_eV": -0.2}, "trapped_electrons": {"of_the_highest_filled_level": "In with 4 O has 28% (and gains 0.78 e), In with 5 O has 10% (and gains 0.27 e)", "closest_of_those_metals": "In–In at 2.82 Å, against 3.29 in the perfect film"}}, "search": "14 relaxations at neighbouring places, 12 NEBs and 17 saddles", "ionising": "It can give electrons to the conduction band. In r²SCAN the lowest such way found has its top 0.73 eV over the start. That is only an upper bound, and has no rate, since the band lies well over its true edge at this k-point. That way is lower than any hop that was found at this charge, so in r²SCAN it would probably ionise first.", "hops": [{"hop": "the vacancy moves", "saddles_on_the_way": 1, "film's_change": {"furthest_move": "O by 3.15 Å", "move_over_0.5_Å": "2 O", "bonds_broken": "1 In–O, 1 Ga–O and 1 Zn–O", "bonds_made": "3 In–O and 1 Zn–O"}, "saddle": {"its_unstable_mode_moves_most": "O", "moving_O's_metals": "Ga at 1.87 Å (4 O), In at 2.09 Å (5 O), In at 2.18 Å (5 O)", "atoms_within_3.5_Å_of_the_moving_O_xyz": "O 0.00 0.00 0.00; Ga 0.05 1.87 0.03; In 1.90 -0.58 0.67; In -1.96 -0.31 0.90; O -1.95 1.67 0.12; O 1.05 -2.23 -0.76; In 0.67 -0.99 -2.46; O -2.24 -1.43 -0.94; O 0.51 2.08 1.90; O 1.27 -1.03 2.55; Zn 1.98 1.90 -1.82; O 0.70 0.94 -3.17", "imaginary_wavenumber_cm⁻¹": 98}, "end": {"trapped_electrons": {"of_the_highest_filled_level": "Ga with 3 O has 24% (and gains 0.82 e), Zn with 3 O has 15% (and gains 0.30 e)", "closest_of_those_metals": "Ga–Zn at 2.48 Å, against 3.10 in the perfect film"}, "metals_about_the_emptied_site": "In2GaZn"}, "end_over_the_start_eV": {"r²SCAN": 0.87, "HSE06": 1.09, "DD-PBE0": 1.11, "HISS": 1.25, "HSE06, relaxed": 1.09}, "barrier_eV": {"r²SCAN": 2.04, "HSE06": 2.34, "DD-PBE0": 2.44, "HISS": 2.74, "HSE06, relaxed": 2.36}, "barrier's_range_across_methods": {"eV": 0.71, "percent_of_their_mean": 30}, "zero-point_change_eV": -0.06, "rates": {"100 °C": {"prefactor_THz": 200.0, "log10_of_the_rate_per_second": {"HSE06": -17.3, "DD-PBE0": -18.7, "HISS": -22.7}, "range_in_decades": 5.4}, "250 °C": {"prefactor_THz": 160.0, "log10_of_the_rate_per_second": {"HSE06": -8.3, "DD-PBE0": -9.3, "HISS": -12.2}, "range_in_decades": 3.9}, "400 °C": {"prefactor_THz": 140.0, "log10_of_the_rate_per_second": {"HSE06": -3.3, "DD-PBE0": -4.1, "HISS": -6.4}, "range_in_decades": 3.0}}, "notes": ["At the saddle, in r²SCAN and relaxed HSE06, the highest filled level lies over the conduction edge or within 0.3 eV of it, so in a larger cell the band may take its electrons."]}]}], "note_on_the_runs": "A run of rough relaxations has up to four, with the time of all and the steps of the longest.", "run_times": ["rough r²SCAN relaxations of a search, in our DFT code, 11 runs (167 atoms): 60 to 492 s each on 8 vCPUs (AMD EPYC).", "rough r²SCAN bands, with their saddles and descents, in our DFT code, 70 runs (167 atoms): 128 to 1,900 s each on 8 vCPUs (AMD EPYC, AMD EPYC 9755, Intel Xeon).", "a rough r²SCAN saddle and its descents, in our DFT code, 7 runs (167 atoms): 297 to 559 s each on 4 vCPUs (AMD EPYC, AMD EPYC 9755, Intel Xeon).", "r²SCAN saddle search and single point, in our DFT code, 5 runs (167 atoms): 215 to 366 s each on 8 vCPUs (AMD EPYC, AMD EPYC 9755).", "single points in HSE06, DD-PBE0, HISS, with the search for lower states, in our DFT code, 6 runs (167 atoms): 39 to 57 s each on one H100.", "HSE06 saddle search and single point, in our DFT code, 2 runs (167 atoms): 29 to 31 s each on one H100.", "r²SCAN relaxation and single point, in our DFT code, 4 runs (167 atoms): 203 to 339 s each on 8 vCPUs (AMD EPYC, AMD EPYC 9755).", "HSE06 relaxation and single point, in our DFT code, 3 runs (167 atoms): 24 s each on one H100.", "the whole cell's rough r²SCAN force constants, by finite differences, in our DFT code, 9 runs (167 atoms): 162 to 215 s each on one H100.", "single points in HSE06, DD-PBE0, HISS, with the search for lower states, in our DFT code, 2 runs (167 atoms): 42 to 113 s each on one H200.", "HSE06 saddle search and single point, in our DFT code (167 atoms): 48 s on one H200.", "HSE06 relaxation and single point, in our DFT code (167 atoms): 24 s on one H200.", "the whole cell's rough r²SCAN force constants, by finite differences, in our DFT code, 2 runs (167 atoms): 185 to 187 s each on one H200.", "single points in r²SCAN, HSE06, DD-PBE0, HISS, with the search for lower states, in our DFT code, 8 runs (167 atoms): 40 to 60 s each on one H100."]}